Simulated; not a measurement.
{"material": "amorphous Ta₄₅Si₃₇Mg₁₈ oxynitride with 26% N", "family": "silicate, aluminate and oxynitride glasses", "design": {"Al": 0, "Mg": 18, "Sr": 0, "La": 0, "Y": 0, "Sc": 0, "Ta": 45, "Ti": 0, "nitrogen": 26}, "nominal_atomic_percent": {"Ta": 16.02, "Si": 13.17, "Mg": 6.41, "O": 47.66, "N": 16.75}, "method": "One small cell of this glass, which a learned potential quenched from the melt. r²SCAN in the DFT code relaxed the atoms without spin, in a cell whose volume the potential had set, and HSE06 was run on the result. A gap lies between a cell's highest filled and lowest empty levels at Γ, so tail and defect states count. The formation energy is from the elements' crystals and O₂ and N₂ molecules, with no correction. The quench is many orders of magnitude faster than any real melt's, and the glass has no hydrogen or pores, so a deposited film may be denser or lighter. This composition may crystallise, unmix or lose nitrogen when it is really melted.", "check_against_measurements": "None of these values has been checked against measurements.", "atoms_in_the_cell": {"Mg": 5, "N": 13, "O": 38, "Si": 10, "Ta": 13}, "shows_crystalline_order": false, "formation_energy_ev_per_atom": -2.39, "r2scan_gap_ev": 2.714, "hse06_gap_ev": 3.563, "relaxation": {"converged": true, "steps": 11, "energy_change_ev": -0.473, "largest_force_left_ev_per_angstrom": 0.056}, "structure_from_the_learned_potential": {"cubic_cell_side_angstrom": 10.303, "positions_angstrom": {"Mg": [[6.562, 0.314, 4.828], [3.316, 0.451, 3.365], [7.2, 5.553, 8.59], [9.5, 3.872, 3.596], [4.017, 8.595, 7.686]], "N": [[0.274, 0.966, 7.153], [0.89, 8.801, 0.139], [5.327, 7.323, 2.239], [10.102, 1.917, 3.923], [0.761, 3.426, 0.127], [0.747, 7.348, 5.256], [1.978, 9.79, 4.741], [2.136, 1.799, 2.125], [2.501, 2.224, 4.891], [2.807, 9.496, 1.676], [9.002, 9.082, 8.273], [1.06, 6.991, 7.95], [3.369, 4.214, 1.078]], "O": [[5.618, 5.542, 9.72], [9.951, 0.294, 1.771], [2.89, 7.491, 3.48], [1.65, 1.166, 9.572], [8.759, 6.421, 9.591], [0.107, 4.312, 7.95], [7.55, 4.006, 4.193], [4.93, 9.685, 3.77], [0.223, 7.638, 2.693], [8.122, 6.705, 6.937], [4.253, 8.836, 9.599], [3.308, 0.036, 7.212], [7.845, 0.225, 6.614], [8.919, 1.586, 8.833], [8.116, 3.945, 9.536], [4.452, 3.414, 6.947], [6.149, 2.207, 5.451], [5.98, 6.18, 4.793], [5.945, 8.139, 7.884], [5.53, 1.896, 2.691], [5.977, 10.056, 1.19], [6.585, 8.655, 5.257], [4.199, 4.05, 4.563], [7.25, 1.901, 0.6], [8.522, 6.983, 4.243], [6.91, 4.418, 6.854], [9.017, 4.651, 1.883], [0.688, 6.279, 0.464], [7.719, 0.741, 3.05], [9.41, 9.471, 4.172], [6.447, 2.286, 8.284], [3.641, 7.802, 5.768], [1.256, 3.936, 2.916], [9.625, 4.9, 5.384], [2.298, 4.889, 6.034], [2.224, 2.699, 7.305], [3.309, 6.94, 0.767], [5.887, 4.598, 2.235]], "Si": [[1.381, 2.385, 3.59], [3.204, 3.52, 5.876], [2.248, 8.121, 4.886], [6.002, 3.033, 6.882], [6.642, 1.053, 1.822], [7.605, 2.419, 9.416], [1.97, 3.425, 1.411], [9.392, 0.55, 3.287], [9.86, 7.889, 4.146], [9.109, 0.359, 7.666]], "Ta": [[0.727, 5.725, 6.535], [0.777, 2.565, 8.475], [1.347, 0.31, 0.881], [4.703, 5.511, 0.984], [1.991, 0.738, 6.202], [7.722, 5.608, 5.331], [1.704, 7.662, 1.523], [9.667, 4.851, 0.24], [5.742, 3.509, 3.719], [10.169, 7.718, 9.167], [5.015, 7.772, 4.12], [7.426, 8.522, 6.999], [4.551, 8.777, 1.053]]}}, "structure_relaxed_by_dft": {"cubic_cell_side_angstrom": 10.303, "positions_angstrom": {"Mg": [[6.558, 0.322, 4.823], [3.334, 0.399, 3.335], [7.203, 5.486, 8.616], [9.506, 3.895, 3.663], [4.097, 8.713, 7.608]], "N": [[0.304, 1.036, 7.161], [0.878, 8.759, 0.14], [5.321, 7.329, 2.198], [10.111, 1.919, 3.934], [0.731, 3.419, 0.137], [0.784, 7.334, 5.264], [1.967, 9.768, 4.731], [2.116, 1.757, 2.128], [2.522, 2.252, 4.905], [2.821, 9.468, 1.686], [9.098, 9.055, 8.173], [0.927, 6.902, 7.986], [3.366, 4.177, 1.001]], "O": [[5.586, 5.536, 9.695], [9.984, 0.293, 1.776], [2.954, 7.478, 3.509], [1.679, 1.137, 9.591], [8.747, 6.377, 9.621], [0.113, 4.223, 7.842], [7.551, 4.04, 4.218], [4.931, 9.683, 3.819], [0.227, 7.704, 2.723], [7.895, 6.689, 7.029], [4.112, 8.786, 9.535], [3.356, 0.124, 7.136], [7.896, 0.259, 6.57], [8.878, 1.5, 8.871], [8.119, 3.898, 9.55], [4.488, 3.455, 6.949], [6.136, 2.19, 5.448], [5.97, 6.171, 4.741], [6.029, 8.565, 7.995], [5.521, 1.896, 2.717], [5.892, 10.076, 1.177], [6.567, 8.653, 5.271], [4.224, 4.053, 4.532], [7.216, 1.897, 0.601], [8.531, 7.048, 4.366], [6.946, 4.376, 6.847], [9.039, 4.646, 1.932], [0.688, 6.204, 0.542], [7.718, 0.731, 3.029], [9.409, 9.496, 4.206], [6.442, 2.261, 8.271], [3.652, 7.833, 5.818], [1.275, 3.922, 2.92], [9.59, 4.958, 5.426], [2.349, 4.907, 6.057], [2.285, 2.731, 7.364], [3.311, 6.938, 0.79], [5.909, 4.593, 2.195]], "Si": [[1.394, 2.384, 3.59], [3.25, 3.539, 5.882], [2.289, 8.108, 4.918], [6.028, 3.012, 6.867], [6.607, 1.039, 1.819], [7.594, 2.378, 9.408], [1.96, 3.393, 1.389], [9.399, 0.553, 3.278], [9.887, 7.92, 4.185], [9.149, 0.369, 7.643]], "Ta": [[0.733, 5.691, 6.535], [0.827, 2.564, 8.435], [1.376, 0.281, 0.869], [4.681, 5.493, 0.969], [1.996, 0.736, 6.135], [7.677, 5.64, 5.37], [1.649, 7.583, 1.489], [9.642, 4.789, 0.276], [5.77, 3.545, 3.688], [10.096, 7.703, 9.197], [4.984, 7.776, 4.022], [7.439, 8.587, 6.951], [4.487, 8.759, 0.969]]}}, "run_times": ["a learned potential's quench at 7 K/ps in LAMMPS, 4 melts to a run, 4 runs (397 to 400 atoms): 2,689 to 3,466 s each on 4 vCPUs (AMD EPYC).", "a learned potential's quench of 6 small cells in LAMMPS (79 atoms): 163 s on 4 vCPUs (AMD EPYC).", "r²SCAN relaxation, 6 runs (79 to 81 atoms): 41 to 218 s each on 16 vCPUs (Intel Xeon).", "r²SCAN single point, 6 runs (79 to 81 atoms): 8 to 19 s each on 16 vCPUs (Intel Xeon).", "HSE06 single point, 6 runs (79 to 81 atoms): 18 to 44 s each on 16 vCPUs (Intel Xeon)."]}